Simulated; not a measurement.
{"property": "segregation of a dopant, solute or vacancy to a planar fault", "host": "ZnSe", "host_structure": "zinc-blende", "fault": "coherent twin boundary on (1 1 1)", "guest": "Li on a site of Zn, at a charge of −1", "series": ["Guests on sites of Zn at the coherent twin boundary on (1 1 1) in zinc-blende ZnSe"], "definition": "A segregation energy is that of the cell with the guest at a site, less that with it at the reference, 7.8 Å from the fault's middle. A negative one means that the fault binds the guest. The twin is a rotated one, which keeps the crystal's polarity. The cell has a uniform background of opposite charge, and no free carriers. The record is for this charge alone, which needn't be the stable one. The fault is polar: in r²SCAN an electron's potential energy steps by +0.006 eV across it, as the height rises towards the cation face. So a negative guest lies 0.006 eV higher anywhere above the fault, until free carriers screen the step. Its energies are shifted to count from the crystal on the other side, with the repeated cell's own field taken out. Every method takes r²SCAN's step, so they agree more than they otherwise would.", "method": "r²SCAN, with plane waves and PAW, in a fixed periodic cell of 240 sites, in which the faults lie 16 Å apart and the guest 13.9 Å from its images. The learned potential PET-MAD, which knows no charge, relaxed 20 starts, with the guest or its neighbours pushed off each site. r²SCAN relaxed every atom, from each ideal site, shaken and without symmetry. The plane waves faded out smoothly about a cutoff of 450 eV, with Gaussian smearing of 0.01 eV, and energies are taken to zero width. The k-mesh was 2×2×1, shifted off Γ. The DFT code's search for lower electronic states ran on each final structure, and included magnetic ones. HSE06 and PBEsol repeated the main sites as single points on r²SCAN's structures, at 300 and 300 eV. The structures were scaled by 0.994 for PBEsol, which brings the pure host to that functional's own volume. There is no spin–orbit coupling, and no vibration or temperature. Neighbours are listed out to 2.99 Å, or to 1.22 times the nearest one's distance if that is more.", "known_errors": "No segregation energy has been checked against a measurement. Wider or longer cells moved ten guests' energies by 0.003 eV (3%) on average, and at most by 0.019. A search with about three times the starts, and harder shakes, changed one of 32 cases drawn at random by over 0.01 eV: an interstitial H, by 0.08. None of those guests had a lone pair.", "segregation_energy_on_the_site_nearest_the_fault's_middle_eV": {"r2SCAN": -0.004, "HSE06": -0.001, "PBEsol": -0.004}, "agreement": "Every method is within 0.01 of zero.", "sites": [{"height_ang": -1.23, "segregation_energy_eV": {"r2SCAN": -0.004, "HSE06": -0.001, "PBEsol": -0.004}, "r2SCAN": {"without_the_guest": {"stacking": "hexagonal", "neighbours_ang": "4 Se at 2.456", "bader_charge_e": 0.84}, "neighbours_ang": "3 Se at 2.476, 1 Se at 2.483", "move_off_the_site_ang": 0.01, "bader_charge_e": 0.87, "gap_on_a_mesh_that_misses_the_band_edges_eV": 2.31}}, {"height_ang": 2.05, "segregation_energy_eV": {"r2SCAN": 0.006, "HSE06": 0.006, "PBEsol": 0.006}, "r2SCAN": {"without_the_guest": {"stacking": "cubic", "neighbours_ang": "4 Se at 2.454", "bader_charge_e": 0.84}, "neighbours_ang": "3 Se at 2.475, 1 Se at 2.481", "move_off_the_site_ang": 0.01, "bader_charge_e": 0.87, "gap_on_a_mesh_that_misses_the_band_edges_eV": 2.31}}, {"height_ang": -4.51, "segregation_energy_eV": {"r2SCAN": -0.001}, "r2SCAN": {"without_the_guest": {"stacking": "cubic", "neighbours_ang": "4 Se at 2.454", "bader_charge_e": 0.84}, "neighbours_ang": "4 Se at 2.472", "move_off_the_site_ang": 0.0, "bader_charge_e": 0.87, "gap_on_a_mesh_that_misses_the_band_edges_eV": 2.31}}, {"height_ang": 5.32, "segregation_energy_eV": {"r2SCAN": 0.006}, "r2SCAN": {"without_the_guest": {"stacking": "cubic", "neighbours_ang": "4 Se at 2.454", "bader_charge_e": 0.84}, "neighbours_ang": "3 Se at 2.472, 1 Se at 2.476", "move_off_the_site_ang": 0.0, "bader_charge_e": 0.87, "gap_on_a_mesh_that_misses_the_band_edges_eV": 2.32}}, {"height_ang": -7.78, "role": "the reference", "stands_at_eV": 0.0, "r2SCAN": {"without_the_guest": {"stacking": "cubic", "neighbours_ang": "4 Se at 2.454", "bader_charge_e": 0.84}, "neighbours_ang": "3 Se at 2.472, 1 Se at 2.476", "move_off_the_site_ang": 0.0, "bader_charge_e": 0.87, "gap_on_a_mesh_that_misses_the_band_edges_eV": 2.32}}], "clean_fault_r2SCAN": {"energy_mJ_per_m2": 9.2, "expansion_along_the_normal_ang": 0.012, "volume_for_each_site_ang3": 22.76}, "perfect_crystal_r2SCAN": {"space_group": "F-43m (216)", "unstrained_cell_to_which_the_indices_refer": {"a_ang": 5.667, "b_ang": 5.667, "c_ang": 5.667, "alpha": 90.0, "beta": 90.0, "gamma": 90.0}, "bulk_modulus_at_fixed_shape_and_sites_GPa": 65, "unstrained_gap_eV": 1.88}, "structures_r2SCAN": {"about": "The atoms are those nearest the guest, in Å from it, with z along the fault's normal.", "cell_ang": [[12.021, -6.94, 0.0], [0.0, 13.88, 0.0], [0.0, 0.0, 32.739]], "at_a_height_of_-1.23_ang": ["Li 0.000 0.000 0.000", "Se 2.017 1.165 -0.841", "Se -0.001 -2.329 -0.841", "Se -2.017 1.164 -0.841", "Se -0.001 0.000 2.483", "Zn 1.971 1.138 3.268", "Zn -0.001 -2.276 3.269", "Zn -1.972 1.138 3.268", "Zn 2.022 3.435 -0.036", "Zn 3.986 0.034 -0.036", "Zn 1.963 -3.469 -0.036", "Zn -1.964 -3.469 -0.036", "Zn -3.987 0.034 -0.036", "Zn -2.023 3.435 -0.036", "Zn 2.019 1.166 -3.246", "Zn -0.001 -2.333 -3.246", "Zn -2.021 1.166 -3.246"], "at_the_reference": ["Li 0.000 0.000 0.000", "Se -2.017 1.164 -0.827", "Se 2.017 1.165 -0.827", "Se 0.000 -2.329 -0.827", "Se 0.000 0.000 2.476", "Zn -1.969 -1.137 3.266", "Zn 0.000 2.274 3.266", "Zn 1.969 -1.137 3.266", "Zn 2.020 1.166 -3.232", "Zn 2.021 3.436 -0.028", "Zn 3.986 0.032 -0.028", "Zn 0.000 -2.333 -3.232", "Zn -2.021 1.166 -3.232", "Zn -2.021 3.436 -0.028", "Zn -1.965 -3.468 -0.028", "Zn 1.965 -3.468 -0.028", "Zn -3.986 0.032 -0.028"]}, "run_times": ["r²SCAN relaxation of the perfect crystal, in the DFT code (2 atoms): 9 s on 8 vCPUs (AMD EPYC).", "r²SCAN relaxation of a fault, with single points of it and of the perfect crystal, in the DFT code, 2 runs (20 to 44 atoms): 309 to 900 s each on 16 vCPUs (Intel Xeon).", "a search of a guest's sites and forms on the learned potential PET-MAD (240 atoms): 140 s on 16 vCPUs (AMD EPYC).", "r²SCAN runs of the wide cell without a guest, in the DFT code, 2 runs (240 atoms): 36 to 770 s each on 16 vCPUs (AMD EPYC, Intel Xeon).", "r²SCAN relaxation and single point of a guest at one site, in the DFT code, 5 runs (240 atoms): 1,335 to 4,304 s each on 16 vCPUs (AMD EPYC, Intel Xeon).", "HSE06 single points on r²SCAN's structures, in the DFT code (240 atoms): 105 s on one H100.", "PBEsol search for the perfect crystal's volume, in the DFT code (2 atoms): 4 s on 8 vCPUs (AMD EPYC).", "PBEsol single points on r²SCAN's structures, in the DFT code, 3 runs (240 atoms): 275 to 1,334 s each on 16 vCPUs (AMD EPYC, Intel Xeon)."]}